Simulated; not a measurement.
{"title": "Diffusion of Li through TaSi₂, as an interstitial", "series": ["Guests in TaSi₂, between the sites", "Li in silicides, between the sites"], "method": "Plane-wave PAW DFT in our DFT code, in a neutral periodic cell of the ideal crystal, of fixed size, at 0 K, with no zero-point energy or spin–orbit coupling. The learned potential PET-OMat-S 1.0 proposed starting structures, and gives none of the values. r²SCAN relaxed them with quicker settings: a 2×2×2 k-mesh, a smearing of 0.2 eV, coarser grids, larger cores for a host's late metals, and plane waves that fade out around 390 eV. r²SCAN's energies are single points at those structures, on a 5×5×5 mesh (interpolated from a coarser one) with that cutoff at 390 eV and a search for lower electronic and magnetic states, and are extrapolated from a smearing of 0.1 eV to none. PBEsol, RPBE and optB86b-vdW gave single points on the coarse mesh, with spin only where r²SCAN has moments and with those structures stretched to each one's own lattice, and take r²SCAN's correction for the mesh. Tantalum has 13 valence electrons.", "search": "The potential found 9 forms and tried 47 paths between them. r²SCAN then made 13 relaxations, screened the saddles that could matter by single points, and made 6 climbing-image elastic bands, from bent starts. No saddle's vibrations were calculated. The search lets the guest push out a host atom that stays near, but adds no other defect to the ideal crystal. This is diffusion through the perfect lattice, while in a real film grain boundaries are often much faster.", "definitions": "The migration barrier is the highest saddle of the lowest path found on which the guest can travel without end, over the defect's lowest form. The highest saddle over the guest's own element is the solution energy plus the barrier. The guest comes from body-centred cubic Li. A relaxation volume is by how much the defect would swell the crystal at a fixed shape (which the bulk modulus also assumes), and directions are on the conventional cell's three axes.", "known_errors": "Interstitials' barriers in compounds haven't been checked against measurements. In tests, a final mesh 1.6 times as dense moved 9 barriers by 0.01 eV on average (0.4% of their size, and 0.03 eV at most), and 21 vacancies' formation energies by 0.03 eV on average (1.4% of their size, and 0.13 eV at most). Cells of twice the size moved 14 barriers by 0.09 eV on average (3.0% of their size, and 0.39 eV at most), and 12 vacancies' formation energies by 0.07 eV on average (2.3% of their size, and 0.29 eV at most). VASP in our DFT code's place moved 7 barriers by 0.01 eV on average (0.3% of their size, and 0.02 eV at most), and 4 vacancies' formation energies by 0.01 eV on average (0.3% of their size, and 0.02 eV at most). The search can miss a lower path or form. Of 53 routes that a test searched again, twice as hard and with other potentials, 4 ended with a saddle or a resting form over 0.1 eV lower, and 2 with one that much higher, by up to 23% of the barrier. ", "host": {"name": "TaSi₂", "structure": "CrSi₂ type", "space_group": "P6_222 (180)", "r²SCAN lattice constants, Å": [4.777, 4.777, 6.556], "r²SCAN bulk modulus, GPa": 196, "supercell": "162 sites, at least 13.11 Å from their images", "formation energy, eV per atom": {"r²SCAN": -0.46, "PBEsol": -0.58, "RPBE": -0.44, "optB86b-vdW": -0.45}, "r²SCAN mean Bader charges, e": {"Ta": 0.94, "Si": -0.47}, "r²SCAN chemical potentials, in eV from the pure elements'": {"Ta-rich": {"Ta": 0.0, "Si": -0.69}, "Si-rich": {"Ta": -1.38, "Si": 0.0}}}, "values": {"migration barrier, eV": {"r²SCAN": 1.31, "PBEsol": 1.36, "RPBE": 1.21, "optB86b-vdW": 1.26}, "solution energy, eV": {"r²SCAN": 2.72, "PBEsol": 2.67, "RPBE": 2.67, "optB86b-vdW": 2.59}, "highest saddle over the guest's own element, eV": {"r²SCAN": 4.03, "PBEsol": 4.03, "RPBE": 3.88, "optB86b-vdW": 3.85}, "directions": "That barrier is for travel along [1 0 0] or any equivalent.", "migration barrier in all three dimensions, eV": {"r²SCAN": 1.68, "PBEsol": 1.66, "RPBE": 1.54, "optB86b-vdW": 1.55}, "agreement": "r²SCAN, PBEsol, RPBE and optB86b-vdW put the migration barrier from 1.21 to 1.36 eV, a spread of 11% of r²SCAN's value."}, "rates": {"about": "Each is log₁₀ of a rate in s⁻¹, as ν exp(−E/kT) with that functional's energy. ν is 13 THz, the frequency in a sine-shaped well of the limiting hop's r²SCAN height, length and mass. That leaves out the entropy and the number of equivalent hops, which can add two or more decades, and an error of 0.1 eV is 0.75 decades at 400 °C.", "one interstitial's passages over the highest saddle": {"100 °C": {"r²SCAN": -4.6, "PBEsol": -5.3, "RPBE": -3.3, "optB86b-vdW": -3.9}, "400 °C": {"r²SCAN": 3.3, "PBEsol": 2.9, "RPBE": 4.0, "optB86b-vdW": 3.7}, "800 °C": {"r²SCAN": 6.9, "PBEsol": 6.7, "RPBE": 7.4, "optB86b-vdW": 7.2}}}, "the lowest form, in r²SCAN": {"form": "The guest lies off the sites, 1.79 Å from the nearest.", "guest's nearest atoms' distances, Å": {"Si": [2.07, 2.07, 2.07, 2.07], "Ta": [2.62, 2.62, 2.62, 2.62]}, "guest's Bader charge, e": 0.75, "guest's Bader volume, Å³": 2.2, "guest's moment, μB": 0.0, "relaxation volume, Å³": 9.4, "atoms around the guest (x y z from it, Å)": "Si -1.47 0.76 1.25; Si 1.47 -0.75 1.25; Si -1.47 -0.76 -1.25; Si 1.47 0.76 -1.25; Ta 1.21 2.06 1.09; Ta -1.21 -2.06 1.09; Ta 1.21 -2.06 -1.09; Ta -1.21 2.06 -1.09; Ta 0.00 0.00 3.26; Ta 0.00 0.00 -3.26"}, "the highest saddle, in r²SCAN": {"on a hop in which": "the guest moves 2.39 Å", "guest's nearest atoms' distances, Å": {"Si": [2.07, 2.18, 2.22, 2.56], "Ta": [2.42]}, "guest's moment, μB": 0.0, "relaxation volume, Å³": 13.4, "atoms around the guest (x y z from it, Å)": "Si 1.18 -1.33 1.05; Si -1.06 -0.01 -1.91; Si 0.22 2.18 0.41; Ta -2.28 0.73 0.37; Si 1.33 1.29 -1.77; Ta 1.44 -1.43 -1.78; Ta 2.63 0.69 0.41; Si -0.92 1.30 2.51; Si -2.12 -2.10 0.37; Si 1.35 0.18 2.75; Ta -0.94 -1.41 2.59; Ta -1.00 2.72 -1.82; Si -1.01 -2.81 -1.78"}, "path": {"about": "Energies here are r²SCAN's with the quicker settings, over form A, which is the lowest with the final ones. These hops can be repeated without end, and each round advances the guest by 4.78 Å along [1 0 0] on average.", "forms": {"A": {"energy, eV": 0.0, "form": "The guest lies off the sites, 1.79 Å from the nearest."}, "B": {"energy, eV": 0.56, "form": "The guest lies off the sites, 1.7 Å from the nearest."}}, "hops": [{"from": "A", "to": "B", "in which": "the guest moves 2.39 Å", "top, eV": 1.32}, {"from": "B", "to": "A", "in which": "the guest moves 2.39 Å", "top, eV": 1.32}]}, "run_times": ["r²SCAN relaxation of the perfect supercell, in our DFT code (162 atoms): 145 s on 16 vCPUs (AMD EPYC).", "r²SCAN single points at the full cutoff, on the fine mesh with a search for lower electronic states, and on the coarse mesh, in our DFT code, 4 runs (162 to 163 atoms): 309 to 557 s each on 32 vCPUs (AMD EPYC).", "single points in PBEsol, RPBE, optB86b-vdW, in our DFT code, 2 runs (162 to 163 atoms): 196 to 725 s each on 8 vCPUs (AMD EPYC).", "relaxations of a reference crystal or molecule in each functional, in our DFT code, 8 runs (1 to 9 atoms): 5 to 43 s each on 8 vCPUs (AMD EPYC).", "a search for forms and paths with the learned potential PET-OMat-S 1.0, which only proposes structures (163 atoms): 1,117 s on 8 vCPUs (AMD EPYC).", "a stretch of the search for the lowest path, which is many r²SCAN relaxations and elastic bands, in our DFT code, 3 runs (163 atoms): 3 to 3,494 s each on 16 vCPUs (AMD EPYC)."]}